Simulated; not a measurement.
{"material": "Fd-3m MgSc₂S₄(100) on I-43d Sc₄C₃(100)", "family": "junctions of semiconductors and insulators", "design": {"substrate": "Sc4C3", "film": "MgSc2S4", "fit": 1}, "method": "One abrupt interface between two stoichiometric slabs in vacuum, at 0 K, with the film strained to the substrate. Indices are on the axes of each space group's standard setting. Each crystal was relaxed beforehand in r²SCAN+rVV10 in VASP. The learned potential PET-MAD ranked its faces and endings, and with D3 chose the arrangement, and but for magnetic metals and some other magnets set the film's thinning and inner displacements and each slab's far face, which DFT holds as they are. r²SCAN+rVV10 in our DFT code (PAW, 480 eV, dipole correction) relaxed up to 6 Å on each side of the interface, and the same atoms of each slab alone, for up to three pairs of endings. The values are those of the pair with the highest work of separation less the cost of its two cuts, which is the potential's less what the bare slabs gain in DFT. That pair's bare substrate is then looked up in a table, made once beforehand, of the slabs that this library's calculations relaxed for the same cut of that face. The lowest in the same cell and on the same k-mesh is taken, unless one on another mesh, or in a smaller cell that tiles this one, is clearly lower. Any with more paired anions is passed over. The table's slab is run as it stands, in this cell and on this k-mesh, and here it's 0.25 J/m² lower than the search's own. So the work of separation, the substrate's bare levels and the dipole are that slab's. The bare film is the search's own, and may not be its lowest. The field that carries the joined cell's band edges to the interface is still fitted with the search's own slab. Band edges are those of the unstrained bulk crystals in HSE06, plus any spin–orbit shift, lined up by the atoms' potentials in each slab's middle, and followed to the interface along any field there.", "check_against_measurements": {"summary": "The valence offsets were compared with published measurements on 103 pairs, whatever face was measured, and the conduction offsets on 40, many of them derived from measured gaps. They were 0.91 and 0.93 eV off (root mean square). Half of the valence offsets were within 0.38 eV, but 19 missed by over 1 eV, and the worst by 3.9 eV. Sorted afterwards, those with a face that is said to be made neutral by a partly filled plane, or with a warning of a field, did no better than predicting no change, and those with a gap of over 6 eV were about 1.2 eV off. The work and the dipole are unchecked. About a fifth of the library was added after this comparison: most of its magnets, ordered alloys and semimetals, every crystal of over 24 atoms, and those with Pr, Nd or a noble gas.", "properties": {"valence offset": {"bar": "missed, with a mean error in a change of 0.92 eV, against a bar of 0.35 and 1.76 for predicting no change", "least_change_taken_as_resolved": "0.95 eV"}, "conduction offset": {"bar": "missed, with a mean error in a change of 0.70 eV, against a bar of 0.35 and 1.42 for predicting no change", "least_change_taken_as_resolved": "0.95 eV"}}}, "known_limit": "Our DFT code often warns that a k-mesh, which is shifted off Γ, lacks the crystal's symmetry. For 107 bulk crystals with that warning, the HSE06 gaps were within 0.1 eV of VASP's. Its effect on the slabs is untested.", "warnings": ["Nothing tests how far the two crystals would react in time, or whether this interface could be grown. Other faces, endings or oxygen contents can give very different values."], "caution": "Some of these results are doubtful; see the notes after them.", "substrate": {"formula": "Sc4C3", "space_group": "I-43d", "lattice_lengths_A": [7.194, 7.194, 7.194], "face": "(100)", "cells_in_the_ending": 1, "outer_planes_before_relaxing": "C, Sc₂ at 0.4 Å, C at 0.9 Å, Sc₂ at 1.4 Å (the cut goes through a plane of C₂, and leaves it partly filled, with C)", "on_the_relaxed_bare_face": "each element's outermost atom lies at a depth of 0.0 Å for Sc and 0.9 Å for C", "hse06_gap_eV": 0.97, "r2scan_rvv10_gap_without_spin_orbit_coupling_eV": 0.53, "spin_orbit_coupling_included": false, "bare_ionisation_energy_eV": 3.13, "bare_electron_affinity_eV": 2.16}, "film": {"formula": "MgSc2S4", "space_group": "Fd-3m", "lattice_lengths_A": [10.634, 10.634, 10.634], "face": "(100)", "cells_in_the_ending": 1, "outer_planes_before_relaxing": "ScS₂, Mg at 1.4 Å, Sc₂S₄ at 2.7 Å (the cut goes through a plane of Sc₂S₄, and leaves it partly filled, with ScS₂)", "on_the_relaxed_bare_face": "each element's outermost atom lies at a depth of 0.0 Å for S, 1.3 Å for Sc and 1.6 Å for Mg", "note": "The lattice lengths are the unstrained crystal's, and the bare levels the strained film's.", "hse06_gap_eV": 2.61, "r2scan_rvv10_gap_without_spin_orbit_coupling_eV": 1.96, "spin_orbit_coupling_included": false, "bare_ionisation_energy_eV": 7.69, "bare_electron_affinity_eV": 5.09}, "fit": "1 cell of MgSc₂S₄(100) on 1 of Sc₄C₃(100), with [01-1] along [001], in 51.8 Å² and 140 atoms; the film is strained by −4.3% and −4.3% in the plane and +4.5% along its normal", "values": {"valence_offset_eV": null, "conduction_offset_eV": null, "work_of_separation_J_per_m2": null, "shortest_distance_across_A": null, "interface_dipole_eV": null, "alignment": null}, "standard_errors": {"valence_offset_eV": null, "conduction_offset_eV": null, "interface_dipole_eV": null}, "definitions": {"valence_offset_eV": "The film's valence edge less the substrate's.", "conduction_offset_eV": "The film's conduction edge less the substrate's.", "work_of_separation_J_per_m2": "The energy to part the interface into two relaxed slabs, with the film still strained.", "shortest_distance_across_A": "The shortest distance between an atom of the substrate and one of the film.", "interface_dipole_eV": "How far joining raises the film's levels against the substrate's, from where a common vacuum level puts them.", "standard_errors": "Rough allowances for tied endings, a field in a slab, charge in r²SCAN's bands or a semimetal's gap on the k-mesh. They aren't statistical, and leave out the method's own error."}, "search": ["Sc₄C₃ ends, before relaxing and in one cell of its face, in C, Sc₂ at 0.4 Å, C at 0.9 Å, Sc₂ at 1.4 Å (the cut goes through a plane of C₂, and leaves it partly filled, with C)", "MgSc₂S₄ ends, before relaxing and in one cell of its face, in ScS₂, Mg at 1.4 Å, Sc₂S₄ at 2.7 Å (the cut goes through a plane of Sc₂S₄, and leaves it partly filled, with ScS₂)"], "other_endings": [], "bonding": null, "structure": {"cell_A": [[7.194, 0.0, 0.0], [0.0, 7.194, 0.0], [0.0, 0.0, 57.6]], "symbols": "C Sc Sc C Sc Sc C C Sc Sc C Sc Sc C C Sc Sc C Sc Sc C C Sc Sc C Sc Sc C C Sc Sc C Sc Sc C C Sc Sc C Sc Sc C C Sc Sc C Sc Sc C C Sc Sc C Sc Sc C C Sc Sc C Sc Sc C C Sc Sc C Sc Sc C C Sc Sc C Sc Sc C C Sc Sc C Sc Sc C C Sc Sc C Sc Sc C S Sc S Mg S S Sc Sc S S Mg S S Sc Sc S S Mg S S Sc Sc S S Mg S S Sc Sc S S Mg S S Sc Sc S S Mg S S Sc Sc S S Mg S Sc S", "substrate_atoms": 91, "positions_from_the_learned_potential_A": [[6.37, 4.83, 7.71], [4.6, 5.8, 7.16], [6.26, 2.55, 7.63], [5.19, 0.57, 8.04], [3.02, 0.51, 8.66], [0.07, 6.89, 8.31], [2.95, 5.46, 8.83], [0.98, 1.9, 8.66], [3.4, 3.33, 9.27], [0.57, 4.15, 9.3], [5.49, 3.53, 10.04], [5.12, 5.69, 10.18], [5.67, 1.4, 10.34], [3.5, 1.03, 10.72], [0.06, 6.43, 10.54], [1.33, 1.52, 10.95], [2.22, 5.86, 11.03], [1.81, 3.69, 11.42], [6.8, 3.94, 12.08], [3.95, 3.26, 12.09], [6.37, 1.78, 12.49], [4.54, 5.43, 12.41], [6.83, 6.83, 12.8], [3.96, 0.36, 12.8], [1.8, 0.0, 13.33], [1.44, 2.16, 13.87], [2.16, 5.03, 13.87], [0.0, 4.5, 14.23], [3.6, 2.7, 14.23], [5.03, 5.03, 14.59], [5.76, 2.16, 14.59], [5.4, 0.0, 15.13], [3.24, 0.36, 15.67], [0.36, 6.83, 15.67], [2.7, 5.4, 16.03], [0.9, 1.8, 16.03], [3.24, 3.24, 16.39], [0.36, 3.96, 16.39], [5.4, 3.6, 16.93], [5.03, 5.76, 17.47], [5.76, 1.44, 17.47], [3.6, 0.9, 17.83], [0.0, 6.29, 17.83], [1.44, 1.44, 18.19], [2.16, 5.76, 18.19], [1.8, 3.6, 18.73], [6.83, 3.96, 19.27], [3.96, 3.24, 19.27], [6.29, 1.8, 19.63], [4.5, 5.4, 19.63], [6.83, 6.83, 19.99], [3.96, 0.36, 19.99], [1.8, 0.0, 20.53], [1.44, 2.16, 21.07], [2.16, 5.03, 21.07], [0.0, 4.5, 21.43], [3.6, 2.7, 21.43], [5.03, 5.03, 21.79], [5.76, 2.16, 21.79], [5.4, 0.0, 22.33], [3.24, 0.36, 22.86], [0.36, 6.83, 22.86], [2.7, 5.4, 23.23], [0.9, 1.8, 23.23], [3.24, 3.24, 23.59], [0.36, 3.96, 23.59], [5.4, 3.6, 24.12], [5.03, 5.76, 24.66], [5.76, 1.44, 24.66], [3.61, 0.88, 25.01], [7.18, 6.25, 24.99], [1.44, 1.45, 25.4], [2.14, 5.8, 25.35], [1.82, 3.64, 25.92], [6.86, 3.97, 26.43], [3.96, 3.23, 26.43], [6.45, 1.78, 26.73], [4.58, 5.36, 26.89], [6.83, 6.84, 27.21], [3.95, 0.34, 27.23], [1.78, 7.12, 27.51], [1.52, 2.07, 28.28], [2.09, 5.06, 28.16], [0.05, 4.27, 28.65], [3.65, 2.36, 28.38], [5.15, 5.1, 29.04], [5.8, 2.18, 28.78], [5.55, 0.04, 29.41], [3.55, 1.03, 30.32], [0.32, 7.18, 30.51], [1.45, 1.82, 30.66], [0.37, 0.13, 50.44], [0.41, 5.47, 49.1], [1.86, 3.6, 49.67], [0.33, 1.81, 48.83], [5.36, 5.46, 47.71], [1.84, 5.67, 47.06], [3.33, 3.69, 47.56], [3.76, 0.13, 47.0], [1.87, 1.77, 46.9], [5.39, 1.99, 47.29], [6.95, 5.6, 45.79], [3.78, 0.23, 44.55], [3.69, 3.78, 44.75], [5.52, 2.07, 44.53], [1.92, 2.0, 44.41], [0.11, 3.78, 44.27], [0.07, 0.24, 44.27], [3.66, 5.54, 43.08], [1.83, 1.93, 41.86], [5.48, 1.95, 41.86], [0.06, 0.14, 41.69], [0.06, 3.74, 41.68], [5.48, 5.55, 41.51], [1.83, 5.53, 41.52], [3.66, 1.94, 40.3], [0.04, 3.77, 39.08], [0.06, 0.12, 39.08], [1.85, 5.54, 38.91], [5.45, 5.54, 38.91], [3.66, 0.12, 38.73], [3.64, 3.77, 38.74], [0.06, 1.95, 37.52], [5.36, 5.53, 36.28], [1.87, 5.55, 36.34], [3.56, 3.69, 36.2], [3.62, 0.15, 36.19], [1.82, 1.85, 35.83], [5.39, 1.93, 35.96], [0.06, 5.7, 34.82], [3.72, 0.34, 33.15], [3.49, 3.77, 33.7], [5.42, 2.2, 33.45], [1.74, 1.87, 33.08], [0.17, 3.82, 33.33], [7.05, 0.14, 33.03], [4.4, 5.38, 32.21], [5.18, 3.22, 31.04], [0.58, 3.77, 30.77], [2.54, 5.62, 30.58]], "relaxed_positions_A": [[6.37, 4.83, 7.71], [4.6, 5.8, 7.16], [6.26, 2.55, 7.63], [5.19, 0.57, 8.04], [3.02, 0.51, 8.66], [0.07, 6.89, 8.31], [2.95, 5.46, 8.83], [0.98, 1.9, 8.66], [3.4, 3.33, 9.27], [0.57, 4.15, 9.3], [5.49, 3.53, 10.04], [5.12, 5.69, 10.18], [5.67, 1.4, 10.34], [3.5, 1.03, 10.72], [0.06, 6.43, 10.54], [1.33, 1.52, 10.95], [2.22, 5.86, 11.03], [1.81, 3.69, 11.42], [6.8, 3.94, 12.08], [3.95, 3.26, 12.09], [6.37, 1.78, 12.49], [4.54, 5.43, 12.41], [6.83, 6.83, 12.8], [3.96, 0.36, 12.8], [1.8, 0.0, 13.33], [1.44, 2.16, 13.87], [2.16, 5.03, 13.87], [0.0, 4.5, 14.23], [3.6, 2.7, 14.23], [5.03, 5.03, 14.59], [5.76, 2.16, 14.59], [5.4, 0.0, 15.13], [3.24, 0.36, 15.67], [0.36, 6.83, 15.67], [2.7, 5.4, 16.03], [0.9, 1.8, 16.03], [3.24, 3.24, 16.39], [0.36, 3.96, 16.39], [5.4, 3.6, 16.93], [5.03, 5.76, 17.47], [5.76, 1.44, 17.47], [3.6, 0.9, 17.83], [0.0, 6.29, 17.83], [1.44, 1.44, 18.19], [2.16, 5.76, 18.19], [1.8, 3.6, 18.73], [6.83, 3.96, 19.27], [3.96, 3.24, 19.27], [6.29, 1.8, 19.63], [4.5, 5.4, 19.63], [6.83, 6.83, 19.99], [3.96, 0.36, 19.99], [1.8, 0.0, 20.53], [1.44, 2.16, 21.07], [2.16, 5.03, 21.07], [0.0, 4.5, 21.43], [3.6, 2.7, 21.43], [5.03, 5.03, 21.79], [5.76, 2.16, 21.79], [5.4, 0.0, 22.33], [3.24, 0.36, 22.86], [0.36, 6.83, 22.86], [2.7, 5.4, 23.23], [0.9, 1.8, 23.23], [3.24, 3.24, 23.59], [0.36, 3.96, 23.59], [5.4, 3.6, 24.12], [5.03, 5.76, 24.66], [5.76, 1.44, 24.66], [3.61, 0.88, 25.02], [7.18, 6.26, 25.0], [1.44, 1.46, 25.4], [2.14, 5.8, 25.35], [1.82, 3.64, 25.94], [6.86, 3.97, 26.44], [3.96, 3.24, 26.44], [6.43, 1.8, 26.73], [4.6, 5.37, 26.91], [6.83, 6.85, 27.2], [3.94, 0.34, 27.23], [1.78, 7.13, 27.53], [1.52, 2.08, 28.29], [2.11, 5.06, 28.17], [0.06, 4.25, 28.68], [3.64, 2.38, 28.41], [5.18, 5.11, 29.06], [5.79, 2.19, 28.79], [5.57, 0.06, 29.43], [3.59, 1.08, 30.33], [0.34, 7.21, 30.53], [1.47, 1.84, 30.72], [0.37, 0.14, 50.49], [0.41, 5.48, 49.15], [1.86, 3.6, 49.73], [0.34, 1.82, 48.88], [5.36, 5.46, 47.76], [1.84, 5.68, 47.12], [3.33, 3.7, 47.62], [3.76, 0.14, 47.05], [1.87, 1.78, 46.96], [5.39, 2.0, 47.35], [6.95, 5.6, 45.85], [3.79, 0.24, 44.6], [3.69, 3.79, 44.81], [5.52, 2.07, 44.58], [1.93, 2.01, 44.47], [0.12, 3.78, 44.32], [0.08, 0.24, 44.32], [3.66, 5.55, 43.13], [1.83, 1.94, 41.91], [5.49, 1.96, 41.92], [0.06, 0.15, 41.74], [0.06, 3.75, 41.74], [5.49, 5.56, 41.57], [1.83, 5.54, 41.57], [3.66, 1.95, 40.35], [0.05, 3.78, 39.14], [0.07, 0.12, 39.14], [1.86, 5.55, 38.97], [5.45, 5.55, 38.96], [3.66, 0.12, 38.79], [3.64, 3.78, 38.79], [0.06, 1.95, 37.57], [5.38, 5.52, 36.34], [1.86, 5.54, 36.4], [3.57, 3.68, 36.24], [3.62, 0.14, 36.17], [1.82, 1.84, 35.9], [5.4, 1.93, 36.01], [0.07, 5.72, 34.84], [3.72, 0.31, 33.27], [3.49, 3.75, 33.75], [5.44, 2.19, 33.47], [1.75, 1.87, 33.06], [0.17, 3.82, 33.38], [7.06, 0.16, 33.05], [4.33, 5.37, 32.24], [5.19, 3.22, 31.07], [0.57, 3.78, 30.8], [2.53, 5.63, 30.59]], "largest_force_eV_per_A": 0.079}, "notes_on_the_results": {"warnings": ["Alone, the slab of Sc₄C₃ has states deep in its gap, as a face that isn't fully reconstructed does. Its bare levels, the dipole and the work may therefore be far from a real surface's, and so may the line-up where the crystals hardly bond.", "MgSc₂S₄'s bare levels, and so the dipole, are those of its partly filled plane, and may be far from a real surface's. So may the line-up, where the crystals hardly bond.", "The joined cell has rearranged, moving an atom of S in MgSc₂S₄ by 1.3 Å, and another search could end elsewhere.", "Alone, the slab of Sc₄C₃ has rearranged, moving an atom of C by 2.2 Å. Its bare levels are that slab's, and the work is measured against it.", "Alone, the slab of MgSc₂S₄ has rearranged, moving an atom of S by 1.8 Å. Its bare levels are that slab's, and the work is measured against it.", "The method joins the film to the table's slab again only where under 0.5 J/m² of work is left, so this joined cell is the search's own, and may not be the lowest. A lower one would have a higher work, and could have another line-up and dipole.", "The comparison with measurements had each search's own bare slabs and joined cell, so it doesn't test a work that is found this way."], "why_null": "Values of valence_offset_eV, conduction_offset_eV, work_of_separation_J_per_m2, shortest_distance_across_A, interface_dipole_eV, alignment and bonding that aren't known to be sound are left out."}, "run_times": ["structure search with the learned potential PET-MAD and D3 (140 atoms): 458 s on 16 vCPUs (AMD EPYC).", "r²SCAN+rVV10 potentials and edges of a bulk crystal in our DFT code, 2 runs (14 atoms): 10 to 11 s each on 16 vCPUs (AMD EPYC, Intel Xeon).", "HSE06 band edges of a bulk crystal in our DFT code, 2 runs (14 atoms): 12 to 14 s each on 16 vCPUs (AMD EPYC).", "r²SCAN+rVV10 relaxation of a slab in our DFT code, 3 runs (49 to 140 atoms): 44 to 627 s each on 16 vCPUs (Intel Xeon).", "r²SCAN+rVV10 single point of a slab in our DFT code, 3 runs (49 to 140 atoms): 34 to 454 s each on 16 vCPUs (Intel Xeon).", "r²SCAN+rVV10 single point of the table's slab in our DFT code (91 atoms): 265 s on 16 vCPUs (Intel Xeon).", "HSE06 band edges of Sc₄C₃, at listed points and over the zone, in our DFT code (14 atoms): 19 s on 16 vCPUs (Intel Xeon).", "HSE06 band edges of MgSc₂S₄, at listed points and over the zone, in our DFT code (14 atoms): 20 s on 16 vCPUs (Intel Xeon)."]}